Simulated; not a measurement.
{"material": "R-3m Sb(0001) on R-3m NaScO₂(10-14)", "family": "metals on semiconductors and insulators", "design": {"substrate": "NaScO2", "film": "Sb", "fit": 1}, "method": "One abrupt interface between two stoichiometric slabs in vacuum, at 0 K, with the film strained to the substrate. Indices are on the axes of each space group's standard setting. Each crystal was relaxed beforehand in r²SCAN+rVV10 in VASP. The learned potential PET-MAD ranked its faces and endings, and with D3 chose the arrangement, and but for magnetic metals and some other magnets set the film's thinning and inner displacements and each slab's far face, which DFT holds as they are. r²SCAN+rVV10 in our DFT code (PAW, 480 eV, dipole correction) relaxed up to 6 Å on each side of the interface, and the same atoms of each slab alone, for up to three pairs of endings. The values are those of the pair with the highest work of separation less the cost of its two cuts, which is the potential's less what the bare slabs gain in DFT. Band edges are those of the unstrained bulk crystals in HSE06, plus any spin–orbit shift from r²SCAN in VASP, lined up by the atoms' potentials in each slab's middle, and followed to the interface along any field there.", "check_against_measurements": {"summary": "The barriers were compared with published measurements on 249 pairs, whatever face was measured and with a pair's two barriers related by its measured gap, and were 0.45 eV off for electrons and 0.53 for holes (root mean square), with the largest misses on wide gaps. Their differences between two substrates under one metal beat predicting none, though for electrons only narrowly without the gaps of over 5 eV, but those between two metals on one substrate didn't: they were 0.44 eV off against 0.38, though 70% of those measured at 0.2 eV or more had the right sign. The works were compared with those of 62 pairs, mostly from liquid drops on ceramics or glass and then raised by 28% (the median by which the solid metals' calculated surface energies exceed their liquids' measured surface tensions), and were 0.76 J/m² too high on average, most of all on nitrides, SiC and diamond, and their differences were worse than predicting none (1.04 against 0.54 J/m²). The dipole is unchecked. Where two metals' barriers were calculated to differ by 0.65 eV or more, the measured difference was typically a third of that, so a ranking of metals is the calculation's, and may not hold in real contacts. The 25 electron barriers that were calculated at 0.6 eV or less, with 1.5 eV or more for holes, were 0.5 eV too low on average. About a fifth of the library was added after this comparison: most of its magnets, ordered alloys and semimetals, every crystal of over 24 atoms, and those with Pr, Nd or a noble gas. Eleven electron barriers with those metals, seven of them Cr's, were then 0.77 eV off, or 0.43 without Cr on BN, which was 2.2 eV too low. Three more were stopped unfinished.", "properties": {"electron barrier": {"bar": "missed, with an error in a change of substrate of 0.63 eV, against a bar of 0.40 and 1.31 for predicting no change", "least_change_taken_as_resolved": "0.65 eV"}, "hole barrier": {"bar": "missed, with an error in a change of substrate of 0.80 eV, against a bar of 0.40 and 1.71 for predicting no change", "least_change_taken_as_resolved": "0.8 eV"}}, "failed": {"a barrier's change between two metals on one substrate": "an error of 0.44 eV, against a bar of 0.40 and 0.38 for predicting no change", "work of separation": "an error in a change of 1.04 J/m², against a bar of 0.45 and 0.54 for predicting no change"}}, "known_limit": "Against measurements of liquid metals on crystals with a gap, this method's works of separation did worse than predicting no change. They are those of ideal, clean faces, and can be many times the measured ones, above all on diamond, SiC and nitrides. Our DFT code often warns that a k-mesh, which is shifted off Γ, lacks the crystal's symmetry. For 107 bulk crystals with that warning, the HSE06 gaps were within 0.1 eV of VASP's. Its effect on the slabs is untested.", "warnings": ["Nothing tests whether the two crystals would react, or whether this interface could be grown. Other faces, endings or oxygen contents can give very different values."], "substrate": {"formula": "NaScO2", "space_group": "R-3m", "lattice_lengths_A": [3.155, 3.155, 16.061], "face": "(10-14)", "cells_in_the_ending": 1, "outer_planes_before_relaxing": "NaScO₂, NaScO₂ at 2.4 Å", "hse06_gap_eV": 5.79, "r2scan_rvv10_gap_without_spin_orbit_coupling_eV": 4.54, "spin_orbit_coupling_included": false, "bare_ionisation_energy_eV": 5.99, "bare_electron_affinity_eV": 0.21}, "film": {"formula": "Sb", "space_group": "R-3m", "lattice_lengths_A": [4.33, 4.33, 11.337], "face": "(0001)", "cells_in_the_ending": 1, "outer_planes_before_relaxing": "Sb, Sb at 1.5 Å", "note": "The lattice lengths are the unstrained crystal's, and the bare levels the strained film's.", "bare_work_function_eV": 4.53}, "fit": "6 cells of Sb(0001) on 5 of NaScO₂(10-14), with [1-210] along [04-4-1], in 102.2 Å² and 208 atoms; the film is strained by +4.8% and +0.1% in the plane and −3.3% along its normal", "values": {"electron_barrier_eV": 3.88, "hole_barrier_eV": 1.91, "work_of_separation_J_per_m2": 0.31, "shortest_distance_across_A": 3.3, "interface_dipole_eV": 0.44}, "standard_errors": {}, "definitions": {"electron_barrier_eV": "The substrate's conduction edge less the Fermi level.", "hole_barrier_eV": "The Fermi level less the substrate's valence edge.", "work_of_separation_J_per_m2": "The energy to part the interface into two relaxed slabs, with the film still strained.", "shortest_distance_across_A": "The shortest distance between an atom of the substrate and one of the film.", "interface_dipole_eV": "How far joining raises the film's levels against the substrate's, from where a common vacuum level puts them."}, "search": ["the learned potential PET-MAD, with D3's dispersion, relaxed 32 placings, and has a work of separation of 0.43 J/m² for this one", "NaScO₂ ends, before relaxing and in one cell of its face, in NaScO₂, NaScO₂ at 2.4 Å", "Sb ends, before relaxing and in one cell of its face, in Sb, Sb at 1.5 Å"], "other_endings": [], "bonding": "shortest distance across 3.30 Å (Sb–O, the film's atom first); contacts within 1.17 times their covalent radii and 0.7 Å of both atoms' shortest: Sb–Na 2.9 per nm² at 3.33–3.42 Å, Sb–Sc 2.9 per nm² at 3.44–3.58 Å", "structure": {"cell_A": [[-6.31, 6.476, 0.0], [-9.465, -6.476, 0.0], [0.0, 0.0, 44.8]], "symbols": "O Na Sc O O Na Sc O O Na Sc O O Na Sc O O Na Sc O O Na Sc O O Na Sc O O Na Sc O O Na Sc O O Na Sc O O Na Sc O O Na Sc O O Na Sc O O Na Sc O O Na Sc O O Na Sc O O Na Sc O O Na Sc O O Na Sc O O Na Sc O O Na Sc O O Na Sc O O Na Sc O O Na Sc O O Na Sc O O Na Sc O O Na Sc O O Na Sc O O Na Sc O O Na Sc O O Na Sc O O Na Sc O O Na Sc O O Na Sc O O Na Sc O O Na Sc O O Na Sc O O Na Sc O O Na Sc O O Na Sc O Sb Sb Sb Sb Sb Sb Sb Sb Sb Sb Sb Sb Sb Sb Sb Sb Sb Sb Sb Sb Sb Sb Sb Sb Sb Sb Sb Sb Sb Sb Sb Sb Sb Sb Sb Sb Sb Sb Sb Sb Sb Sb Sb Sb Sb Sb Sb Sb", "substrate_atoms": 160, "positions_from_the_learned_potential_A": [[-9.47, 4.05, 6.6], [-11.04, 2.21, 6.56], [-4.73, -1.13, 6.79], [-12.62, 0.35, 6.82], [-4.73, -0.93, 8.82], [-9.47, 3.71, 8.95], [-9.47, 0.52, 8.91], [-11.04, 1.92, 9.07], [-9.46, 0.6, 11.06], [-4.73, -1.21, 11.18], [-11.04, 2.03, 11.18], [-6.31, -3.02, 11.31], [-11.04, 2.13, 13.31], [-9.46, 0.33, 13.44], [-9.46, 3.56, 13.44], [-4.73, -1.48, 13.57], [-9.46, 3.67, 15.57], [-11.04, 1.86, 15.7], [-4.73, -1.37, 15.7], [-12.62, 0.06, 15.83], [-4.73, -1.27, 17.83], [-9.46, 3.39, 17.97], [-9.47, 0.17, 17.96], [-11.04, 1.58, 18.08], [-9.47, 0.27, 20.07], [-4.72, -1.53, 20.21], [-11.04, 1.66, 20.25], [-6.31, -3.35, 20.33], [-11.05, 1.82, 22.31], [-12.63, -0.02, 22.58], [-9.46, 3.28, 22.39], [-4.71, -1.88, 22.53], [-6.31, 4.05, 6.6], [-7.89, 2.21, 6.56], [-7.89, 5.35, 6.79], [-9.46, 0.35, 6.82], [-1.58, -0.93, 8.82], [-6.31, 3.71, 8.95], [-6.31, 0.52, 8.91], [-7.89, 1.92, 9.07], [-6.31, 0.6, 11.06], [-7.89, 5.27, 11.18], [-7.89, 2.03, 11.18], [-9.46, 3.46, 11.31], [-7.89, 2.13, 13.31], [-6.31, 0.33, 13.44], [-6.31, 3.56, 13.44], [-7.89, 4.99, 13.57], [-6.31, 3.67, 15.57], [-7.89, 1.86, 15.7], [-7.89, 5.1, 15.7], [-9.46, 0.06, 15.83], [-7.89, 5.21, 17.83], [-6.31, 3.39, 17.97], [-6.31, 0.17, 17.96], [-7.88, 1.58, 18.08], [-6.31, 0.26, 20.07], [-7.88, 4.95, 20.22], [-7.88, 1.66, 20.24], [-9.46, 3.11, 20.34], [-7.87, 1.81, 22.3], [-9.47, -0.02, 22.62], [-6.3, 3.29, 22.38], [-7.88, 4.58, 22.54], [-12.62, -2.42, 6.6], [-4.73, 2.21, 6.56], [-14.2, -1.13, 6.79], [-6.31, 0.35, 6.82], [-14.2, -0.93, 8.82], [-12.62, -2.76, 8.95], [-3.16, 0.52, 8.91], [-4.73, 1.92, 9.07], [-3.16, 0.6, 11.06], [-14.2, -1.21, 11.18], [-4.73, 2.03, 11.18], [-6.31, 3.46, 11.31], [-4.73, 2.13, 13.31], [-3.16, 0.33, 13.44], [-12.62, -2.91, 13.44], [-14.2, -1.48, 13.57], [-12.62, -2.8, 15.57], [-4.73, 1.86, 15.7], [-14.2, -1.37, 15.7], [-6.31, 0.06, 15.83], [-14.2, -1.27, 17.83], [-12.62, -3.08, 17.97], [-3.15, 0.16, 17.96], [-4.73, 1.58, 18.08], [-3.15, 0.26, 20.07], [-14.2, -1.53, 20.2], [-4.73, 1.66, 20.24], [-6.31, 3.11, 20.33], [-4.72, 1.81, 22.3], [-6.31, -0.02, 22.61], [-12.62, -3.17, 22.36], [-4.73, 4.61, 22.52], [-9.47, -2.42, 6.6], [-11.04, -4.26, 6.56], [-11.04, -1.13, 6.79], [-3.15, 0.35, 6.82], [-11.04, -0.93, 8.82], [-9.47, -2.76, 8.95], [-9.47, -5.95, 8.91], [-11.04, -4.56, 9.07], [-9.46, -5.88, 11.06], [-11.04, -1.21, 11.18], [-11.04, -4.45, 11.18], [-12.62, -3.02, 11.31], [-11.04, -4.34, 13.31], [-9.46, -6.15, 13.44], [-9.46, -2.91, 13.44], [-11.04, -1.48, 13.57], [-9.46, -2.8, 15.57], [-11.04, -4.61, 15.7], [-11.04, -1.37, 15.7], [-3.16, 0.06, 15.83], [-11.04, -1.27, 17.83], [-9.46, -3.08, 17.97], [-9.47, -6.31, 17.96], [-1.57, 1.58, 18.08], [-9.47, -6.21, 20.07], [-11.04, -1.52, 20.2], [-11.04, -4.81, 20.25], [-3.15, 3.11, 20.32], [-11.04, -4.64, 22.31], [-3.15, -0.03, 22.6], [-9.47, -3.16, 22.38], [-11.06, -1.85, 22.5], [-6.31, -2.42, 6.6], [-7.89, -4.26, 6.56], [-7.89, -1.13, 6.79], [-9.46, -6.12, 6.82], [-7.89, -0.93, 8.82], [-6.31, -2.76, 8.95], [-12.62, 0.52, 8.91], [-7.89, -4.56, 9.07], [-12.62, 0.6, 11.06], [-7.89, -1.21, 11.18], [-7.89, -4.45, 11.18], [-9.46, -3.02, 11.31], [-7.89, -4.34, 13.31], [-12.62, 0.33, 13.44], [-6.31, -2.91, 13.44], [-7.89, -1.48, 13.57], [-6.31, -2.8, 15.57], [-7.89, -4.61, 15.7], [-7.89, -1.37, 15.7], [-9.46, -6.42, 15.83], [-7.89, -1.27, 17.83], [-6.32, -3.08, 17.97], [-12.62, 0.17, 17.96], [-7.89, -4.9, 18.08], [-12.62, 0.27, 20.07], [-7.89, -1.53, 20.2], [-7.89, -4.81, 20.25], [-9.47, -3.36, 20.33], [-7.9, -4.63, 22.31], [-6.31, 6.45, 22.64], [-6.31, -3.17, 22.37], [-7.89, -1.86, 22.53], [-2.62, 1.93, 38.24], [-1.91, -0.56, 36.78], [-4.35, 0.22, 34.51], [-3.64, -2.27, 33.06], [-1.9, -0.48, 30.88], [-4.34, 0.27, 29.44], [-2.58, 2.14, 27.17], [-1.87, -0.34, 25.75], [-6.82, 0.85, 38.24], [-6.11, -1.63, 36.78], [-8.56, -0.85, 34.51], [-7.85, -3.34, 33.06], [-6.1, -1.56, 30.88], [-8.55, -0.82, 29.44], [-6.8, 1.06, 27.18], [-6.08, -1.47, 25.75], [-11.03, -0.23, 38.24], [-10.32, -2.71, 36.78], [-12.77, -1.93, 34.51], [-2.59, 2.05, 33.06], [-10.31, -2.64, 30.88], [-12.76, -1.89, 29.44], [-10.99, -0.04, 27.15], [-10.24, -2.57, 25.72], [-5.77, 5.17, 38.24], [-5.06, 2.68, 36.78], [-7.51, 3.46, 34.51], [-6.8, 0.97, 33.06], [-5.05, 2.76, 30.88], [-7.49, 3.5, 29.44], [-5.74, 5.38, 27.2], [-5.07, 2.91, 25.74], [-3.67, -2.39, 38.24], [-9.27, 1.6, 36.78], [-11.71, 2.38, 34.51], [-11.0, -0.11, 33.06], [-9.26, 1.68, 30.88], [-11.7, 2.42, 29.43], [-3.63, -2.17, 27.19], [-9.24, 1.83, 25.74], [-7.88, -3.47, 38.24], [-13.48, 0.52, 36.78], [-9.61, -5.17, 34.51], [-5.75, 5.29, 33.06], [-13.47, 0.6, 30.88], [-9.61, -5.12, 29.44], [-7.83, -3.27, 27.22], [-13.44, 0.73, 25.76]], "relaxed_positions_A": [[-9.47, 4.05, 6.6], [-11.04, 2.21, 6.56], [-4.73, -1.13, 6.79], [-12.62, 0.35, 6.82], [-4.73, -0.93, 8.82], [-9.47, 3.71, 8.95], [-9.47, 0.52, 8.91], [-11.04, 1.92, 9.07], [-9.46, 0.6, 11.06], [-4.73, -1.21, 11.18], [-11.04, 2.03, 11.18], [-6.31, -3.02, 11.31], [-11.04, 2.13, 13.31], [-9.46, 0.33, 13.44], [-9.46, 3.56, 13.44], [-4.73, -1.48, 13.57], [-9.46, 3.67, 15.57], [-11.04, 1.86, 15.7], [-4.73, -1.37, 15.7], [-12.62, 0.06, 15.83], [-4.73, -1.27, 17.83], [-9.46, 3.39, 17.97], [-9.46, 0.16, 17.96], [-11.04, 1.58, 18.1], [-9.47, 0.26, 20.09], [-4.73, -1.55, 20.21], [-11.04, 1.65, 20.25], [-6.31, -3.36, 20.35], [-11.05, 1.8, 22.34], [-12.62, -0.04, 22.56], [-9.46, 3.26, 22.4], [-4.72, -1.9, 22.57], [-6.31, 4.05, 6.6], [-7.89, 2.21, 6.56], [-7.89, 5.35, 6.79], [-9.46, 0.35, 6.82], [-1.58, -0.93, 8.82], [-6.31, 3.71, 8.95], [-6.31, 0.52, 8.91], [-7.89, 1.92, 9.07], [-6.31, 0.6, 11.06], [-7.89, 5.27, 11.18], [-7.89, 2.03, 11.18], [-9.46, 3.46, 11.31], [-7.89, 2.13, 13.31], [-6.31, 0.33, 13.44], [-6.31, 3.56, 13.44], [-7.89, 4.99, 13.57], [-6.31, 3.67, 15.57], [-7.89, 1.86, 15.7], [-7.89, 5.1, 15.7], [-9.46, 0.06, 15.83], [-7.89, 5.21, 17.83], [-6.31, 3.39, 17.97], [-6.31, 0.16, 17.96], [-7.89, 1.58, 18.1], [-6.31, 0.25, 20.08], [-7.89, 4.93, 20.22], [-7.89, 1.65, 20.25], [-9.46, 3.1, 20.36], [-7.87, 1.79, 22.33], [-9.47, -0.04, 22.6], [-6.3, 3.27, 22.39], [-7.88, 4.57, 22.59], [-12.62, -2.42, 6.6], [-4.73, 2.21, 6.56], [-14.2, -1.13, 6.79], [-6.31, 0.35, 6.82], [-14.2, -0.93, 8.82], [-12.62, -2.76, 8.95], [-3.16, 0.52, 8.91], [-4.73, 1.92, 9.07], [-3.16, 0.6, 11.06], [-14.2, -1.21, 11.18], [-4.73, 2.03, 11.18], [-6.31, 3.46, 11.31], [-4.73, 2.13, 13.31], [-3.16, 0.33, 13.44], [-12.62, -2.91, 13.44], [-14.2, -1.48, 13.57], [-12.62, -2.8, 15.57], [-4.73, 1.86, 15.7], [-14.2, -1.37, 15.7], [-6.31, 0.06, 15.83], [-14.2, -1.27, 17.83], [-12.62, -3.09, 17.97], [-3.15, 0.16, 17.96], [-4.73, 1.57, 18.1], [-3.15, 0.25, 20.09], [-14.2, -1.54, 20.21], [-4.73, 1.65, 20.24], [-6.31, 3.11, 20.35], [-4.72, 1.8, 22.32], [-6.31, -0.03, 22.57], [-12.62, -3.19, 22.37], [-4.73, 4.59, 22.55], [-9.47, -2.42, 6.6], [-11.04, -4.26, 6.56], [-11.04, -1.13, 6.79], [-3.15, 0.35, 6.82], [-11.04, -0.93, 8.82], [-9.47, -2.76, 8.95], [-9.47, -5.95, 8.91], [-11.04, -4.56, 9.07], [-9.46, -5.88, 11.06], [-11.04, -1.21, 11.18], [-11.04, -4.45, 11.18], [-12.62, -3.02, 11.31], [-11.04, -4.34, 13.31], [-9.46, -6.15, 13.44], [-9.46, -2.91, 13.44], [-11.04, -1.48, 13.57], [-9.46, -2.8, 15.57], [-11.04, -4.61, 15.7], [-11.04, -1.37, 15.7], [-3.16, 0.06, 15.83], [-11.04, -1.27, 17.83], [-9.47, -3.09, 17.97], [-9.47, -6.32, 17.96], [-1.58, 1.57, 18.1], [-9.47, -6.22, 20.09], [-11.04, -1.54, 20.2], [-11.04, -4.83, 20.25], [-3.16, 3.11, 20.34], [-11.04, -4.66, 22.34], [-3.16, -0.04, 22.57], [-9.47, -3.19, 22.38], [-11.06, -1.87, 22.54], [-6.31, -2.42, 6.6], [-7.89, -4.26, 6.56], [-7.89, -1.13, 6.79], [-9.46, -6.12, 6.82], [-7.89, -0.93, 8.82], [-6.31, -2.76, 8.95], [-12.62, 0.52, 8.91], [-7.89, -4.56, 9.07], [-12.62, 0.6, 11.06], [-7.89, -1.21, 11.18], [-7.89, -4.45, 11.18], [-9.46, -3.02, 11.31], [-7.89, -4.34, 13.31], [-12.62, 0.33, 13.44], [-6.31, -2.91, 13.44], [-7.89, -1.48, 13.57], [-6.31, -2.8, 15.57], [-7.89, -4.61, 15.7], [-7.89, -1.37, 15.7], [-9.46, -6.42, 15.83], [-7.89, -1.27, 17.83], [-6.31, -3.09, 17.97], [-12.62, 0.16, 17.96], [-7.89, -4.9, 18.1], [-12.62, 0.26, 20.08], [-7.89, -1.54, 20.21], [-7.89, -4.82, 20.25], [-9.47, -3.37, 20.34], [-7.9, -4.65, 22.33], [-6.3, 6.44, 22.61], [-6.31, -3.2, 22.38], [-7.89, -1.88, 22.57], [-2.61, 1.94, 38.23], [-1.9, -0.54, 36.77], [-4.35, 0.24, 34.5], [-3.64, -2.25, 33.05], [-1.89, -0.47, 30.87], [-4.34, 0.27, 29.4], [-2.58, 2.14, 27.15], [-1.88, -0.36, 25.67], [-6.82, 0.86, 38.23], [-6.11, -1.62, 36.77], [-8.56, -0.84, 34.5], [-7.85, -3.33, 33.05], [-6.1, -1.55, 30.87], [-8.55, -0.81, 29.4], [-6.8, 1.06, 27.15], [-6.09, -1.48, 25.66], [-11.03, -0.22, 38.23], [-10.32, -2.7, 36.77], [-12.76, -1.92, 34.5], [-2.59, 2.06, 33.05], [-10.31, -2.63, 30.87], [-12.76, -1.89, 29.39], [-10.99, -0.03, 27.14], [-10.26, -2.55, 25.67], [-5.77, 5.18, 38.23], [-5.06, 2.69, 36.77], [-7.5, 3.47, 34.5], [-6.79, 0.98, 33.05], [-5.05, 2.77, 30.87], [-7.5, 3.5, 29.39], [-5.75, 5.38, 27.17], [-5.06, 2.89, 25.67], [-3.67, -2.37, 38.23], [-9.26, 1.62, 36.77], [-11.71, 2.4, 34.5], [-11.0, -0.09, 33.05], [-9.25, 1.69, 30.87], [-11.71, 2.42, 29.39], [-3.64, -2.17, 27.16], [-9.24, 1.82, 25.68], [-7.87, -3.45, 38.23], [-13.47, 0.54, 36.77], [-9.61, -5.16, 34.5], [-5.74, 5.3, 33.05], [-13.46, 0.61, 30.87], [-9.61, -5.12, 29.4], [-7.83, -3.27, 27.19], [-13.45, 0.72, 25.7]], "largest_force_eV_per_A": 0.079}, "run_times": ["structure search with the learned potential PET-MAD and D3 (208 atoms): 236 s on 16 vCPUs (AMD EPYC).", "r²SCAN+rVV10 potentials and edges of a bulk crystal in our DFT code (4 atoms): 4 s on 16 vCPUs (AMD EPYC).", "HSE06 band edges of a bulk crystal in our DFT code (4 atoms): 6 s on 16 vCPUs (AMD EPYC).", "r²SCAN+rVV10 relaxation of a slab in our DFT code, 3 runs (48 to 208 atoms): 48 to 845 s each on 16 vCPUs (AMD EPYC, Intel Xeon).", "r²SCAN+rVV10 single point of a slab in our DFT code (208 atoms): 325 s on 60 vCPUs (AMD EPYC).", "r²SCAN+rVV10 single point of a slab in our DFT code, 2 runs (48 to 160 atoms): 45 to 231 s each on 16 vCPUs (AMD EPYC)."]}